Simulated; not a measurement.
{"property": "local vibrational modes of a defect", "host": "silicon", "formula": "Si", "defect": "Pt on a site of Si paired with an interstitial Li", "symbol": "Pt_Si–Li_i", "charge": "-1", "space_group_of_the_host": "Fd-3m", "series": ["Local modes of an interstitial Li paired with another defect, in silicon", "Local modes of Pt_Si–Li_i in silicon, by charge", "Local modes of Pt_Si–Li_i(-1) across hosts"], "method": "Every value is calculated by DFT, and not measured, in the plane-wave PAW program VASP 6.6.1, and is in the meta-GGA r²SCAN unless it's under another method's name. The cell has 216 sites, on the lattice of r²SCAN in our DFT code, with one mean-value k-point, a cutoff of 500 eV and the PAW files Li_sv_GW, Pt_sv_GW and Si. Its charge has a uniform background, and its forces no correction for that. Each run began with a rough one in PBEsol, from neutral atoms, whose mismatch in charge can set off a BRMIX warning there. The form and spin that it starts from were the lowest at this charge in HSE06, in a search of many sites, shapes and spins in our DFT code, on an earlier build, in which this charge is stable for some Fermi levels. That leaves out states whose carrier spreads into the host's bands. Such a search misses a lower form in about 4% of cases. r²SCAN relaxed that start, and moved the light atom (Li#1) by ±0.02 Å along three axes. The other force constants began as the perfect supercell's in r²SCAN, with guessed springs for new bonds. Those that a local mode needs were then calculated, by further moves along it, until at least 95% of it lay along calculated moves. That analysis is by our own code. To compare methods, r²SCAN, the screened hybrid HSE06 and the GGAs PBEsol and RPBE were each set to relax the defect in a cell of 64 sites with one k-point, and to move it there along the highest of those modes, up to three (only the highest of a degenerate set), allowing for a small change in their shape. All keep that one lattice. Each method's own would change its values. There is no dispersion term, spin–orbit coupling, temperature or zero-point expansion of the lattice.", "lab_check": "For modes of heavier atoms, r²SCAN passed a check against 45 measured lines in semiconductors, with none in an oxide. It found no mode for one. Its harmonic values of the rest were 2.0% off on average and 9% at worst, and its changes between defects in one host were 8% off, with the right sign in 269 of the 270 that were over 3%. HSE06 was about 2% off, and PBEsol and RPBE 3 to 4% too low. Over both H and heavier atoms, 45 isotope shifts were 4.6% off. Most of the measured lines were read in abstracts, reviews and tables, and no mode in a gap of the host's bands was among them.", "known_error": "In four defects in silicon, a 2×2×2 k-mesh changed the local modes in this cell by at most 1.3%. But it changed the two of H beside Pt by 6% and 25%, and H beside Ag didn't converge on it, so a defect with a deep level and a soft bond can be much further off. Harder PAW files at 950 eV changed 115 defects' modes by 0.5% on average and 7% at most. Moving every atom changed three defects' by at most 0.2%. A mode near a band's edge can count as local in one cell and not in another, and one can be missed if it's weakly localised, above all in a gap, or if it lies mostly on a displaced neighbour. Under 1,000 cm⁻¹ HSE06's values, which come from its forces, are now and then rough. ", "definitions": "A local mode here lies outside the perfect crystal's phonon bands (over 1% above their top, or in a gap and 2.5% clear of them), and has at least 30% of its kinetic energy on the light atoms and their neighbours. The defect's other atoms may have modes of their own, which are given apart, and only where they were calculated and lie over 2% above the bands. The point group is that of the atoms within about 3 Å of the defect, to 0.05 Å. Modes that it makes degenerate are given as one, at their mean, since the cell's shape and its k-points can split them, and can lower the point group too. Wavenumbers are harmonic unless they're called anharmonic, and are for each element's commonest isotope. Whether a mode shows in infrared absorption or Raman scattering isn't calculated. A light atom's force constants and own wavenumbers are with every other atom held, along its three principal axes, and aren't lines of a spectrum. Its quartiles are those of the wavenumbers among which its kinetic energy along that axis is shared once all atoms move. Inside the host's bands these are rough, since they rest mostly on the perfect crystal's force constants, and are no sharp lines. A small v is a vacancy.", "notes": ["In the search another spin lay within about 0.1 eV, so its spin is undecided."], "structure_in_r²SCAN": {"shape": "One Li lies between the sites, with 1 Pt at 2.45 Å and 9 Si at 2.45 to 2.77 Å. One Pt lies on a 4-fold site of Si, with 4 Si at 2.32 to 2.35 Å and 1 Li at 2.45 Å. Those two atoms are 2.45 Å apart.", "point_group": "Cs", "atoms_Å": {"Li#1": "0.000 0.000 0.000", "Pt#2": "-1.471 1.381 -1.382", "Si#3": "1.427 -1.373 -1.444", "Si#4": "1.425 1.446 1.373", "Si#5": "-1.382 -1.448 1.448", "Si#6": "-2.641 -0.046 0.046", "Si#7": "-0.024 0.078 -2.693", "Si#8": "-0.025 2.694 -0.081", "Si#9": "0.047 0.003 2.725", "Si#10": "0.048 -2.725 -0.002", "Si#11": "2.767 0.011 -0.009", "Si#12": "-2.706 -2.790 2.790"}, "largest_force_left_eV/Å": 0.007}, "electrons_in_r²SCAN": {"net_spin_μB": 2, "moments_in_the_atoms'_spheres_μB": {"Pt#2": 0.26, "Si#7": 0.08, "Si#8": 0.08}, "least_gap_within_one_spin_at_the_k_point_eV": 0.43, "energies_of_other_net_spins_above_it_unrelaxed_with_64_sites_and_one_k_point_eV": {"0 μB, with every electron paired (opposed spins weren't tried, and may lie lower)": 0.16, "4 μB": 0.99}}, "top_of_the_host's_phonon_bands_in_r²SCAN": "519 cm⁻¹, from the force constants of a perfect cell of 216 sites.", "local_modes": [{"r²SCAN_wavenumber_cm⁻¹": 526, "degeneracy": 1, "lies": "1% above the host's phonon bands", "motion": "It mainly stretches Si#5–Li#1.", "shares_of_its_kinetic_energy": {"Si#5": 0.4, "Si#12": 0.18, "Li#1": 0.14, "Si#6": 0.05, "Si#3": 0.04, "Si#4": 0.02}, "moves_for_a_longest_of_1": {"Li#1": "0.85 0.33 -0.42", "Si#3": "-0.16 0.14 0.17", "Si#4": "-0.11 -0.11 -0.10", "Si#5": "-0.38 -0.53 0.52", "Si#6": "-0.20 0.16 -0.16", "Si#7": "0.04 -0.02 0.04", "Si#8": "0.04 -0.04 0.01", "Si#9": "0.12 0.13 0.03", "Si#10": "0.12 0.00 -0.14", "Si#11": "-0.06 0.01 -0.03", "Si#12": "0.24 0.36 -0.37"}, "changes_of_bonds_with_those_moves": {"Li#1–Si#4": -0.64, "Li#1–Si#3": -0.82, "Li#1–Si#5": 1.74, "Li#1–Si#6": 1.06, "Li#1–Si#7": -0.46, "Li#1–Si#8": -0.37, "Li#1–Si#9": 0.43, "Li#1–Si#10": 0.32, "Li#1–Si#11": -0.92}, "isotopes_in_r²SCAN": [{"change": "⁶Li in place of ⁷Li at Li#1", "no_value": "It then mixes with other modes, or no longer counts as local."}, {"change": "³⁰Si in place of ²⁸Si at Si#5", "no_value": "It then mixes with other modes, or no longer counts as local."}], "by_method_with_64_sites_and_one_k_point_cm⁻¹": {"r²SCAN": 533, "HSE06": 537, "PBEsol": 523, "RPBE": 531}, "methods'_range_as_%_of_their_mean": 2.7}], "light_atoms_in_r²SCAN": [{"atom": "Li#1", "neighbours_Å": {"Pt#2": 2.446, "Si#4": 2.451, "Si#3": 2.451, "Si#5": 2.47, "Si#6": 2.642, "Si#7": 2.694, "Si#8": 2.695, "Si#9": 2.725, "Si#10": 2.725, "Si#11": 2.767}, "principal_axes": [{"axis": "-0.71 0.51 -0.48", "force_constant_eV/Å²": 5.52, "own_wavenumber_cm⁻¹": 463, "quartiles_cm⁻¹": [430, 470, 510]}, {"axis": "0.30 0.84 0.44", "force_constant_eV/Å²": 4.02, "own_wavenumber_cm⁻¹": 395, "quartiles_cm⁻¹": [330, 380, 430]}, {"axis": "0.63 0.17 -0.76", "force_constant_eV/Å²": 4.01, "own_wavenumber_cm⁻¹": 394, "quartiles_cm⁻¹": [340, 380, 430]}]}], "bonds_by_method_with_64_sites_and_one_k_point_Å": {"Li#1–Pt#2": {"r²SCAN": 2.432, "HSE06": 2.433, "PBEsol": 2.448, "RPBE": 2.453}}, "host_crystal": {"primitive_cell_Å": ["0.0000 2.7221 -2.7221", "-2.7221 -2.7221 0.0000", "0.0000 2.7221 2.7221"], "supercell_matrices": {"216 sites": [[-3, -6, -3], [-3, 0, 3], [-3, 0, -3]], "64 sites": [[-2, -4, -2], [-2, 0, 2], [-2, 0, -2]]}}, "run_times": ["r²SCAN relaxation, force constants and local modes, in VASP, in the main cell (217 atoms): 23,099 s on 32 vCPUs (Intel Xeon).", "r²SCAN relaxation and displacements, in VASP, in the small cell (65 atoms): 490 s on 16 vCPUs (Intel Xeon).", "HSE06 relaxation and displacements, in VASP, in the small cell (65 atoms): 1,424 s on 32 vCPUs (AMD EPYC).", "PBEsol relaxation and displacements, in VASP, in the small cell (65 atoms): 135 s on 16 vCPUs (Intel Xeon).", "RPBE relaxation and displacements, in VASP, in the small cell (65 atoms): 177 s on 16 vCPUs (Intel Xeon).", "r²SCAN single point at another spin, in VASP, in the small cell, 2 runs (65 atoms): 64 to 78 s each on 16 vCPUs (AMD EPYC, Intel Xeon)."]}